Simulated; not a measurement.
{"material": "Cmcm YGe₃(010) on P6₃mc InN(10-10)", "family": "metals on semiconductors and insulators", "design": {"substrate": "InN", "film": "YGe3", "fit": 1}, "method": "One abrupt interface between two stoichiometric slabs in vacuum, at 0 K, with the film strained to the substrate. Indices are on the axes of each space group's standard setting. Each crystal was relaxed beforehand in r²SCAN+rVV10 in VASP. The learned potential PET-MAD ranked its faces and endings, and with D3 chose the arrangement, and but for magnetic metals and some other magnets set the film's thinning and inner displacements and each slab's far face, which DFT holds as they are. r²SCAN+rVV10 in our DFT code (PAW, 480 eV, dipole correction) relaxed up to 6 Å on each side of the interface, and the same atoms of each slab alone, for up to three pairs of endings. The values are those of the pair with the highest work of separation less the cost of its two cuts, which is the potential's less what the bare slabs gain in DFT. Band edges are those of the unstrained bulk crystals in HSE06, plus any spin–orbit shift from r²SCAN in VASP, lined up by the atoms' potentials in each slab's middle, and followed to the interface along any field there.", "check_against_measurements": {"summary": "The barriers were compared with published measurements on 249 pairs, whatever face was measured and with a pair's two barriers related by its measured gap, and were 0.45 eV off for electrons and 0.53 for holes (root mean square), with the largest misses on wide gaps. Their differences between two substrates under one metal beat predicting none, though for electrons only narrowly without the gaps of over 5 eV, but those between two metals on one substrate didn't: they were 0.44 eV off against 0.38, though 70% of those measured at 0.2 eV or more had the right sign. The works were compared with those of 62 pairs, mostly from liquid drops on ceramics or glass and then raised by 28% (the median by which the solid metals' calculated surface energies exceed their liquids' measured surface tensions), and were 0.76 J/m² too high on average, most of all on nitrides, SiC and diamond, and their differences were worse than predicting none (1.04 against 0.54 J/m²). The dipole is unchecked. Where two metals' barriers were calculated to differ by 0.65 eV or more, the measured difference was typically a third of that, so a ranking of metals is the calculation's, and may not hold in real contacts. The 25 electron barriers that were calculated at 0.6 eV or less, with 1.5 eV or more for holes, were 0.5 eV too low on average. About a fifth of the library was added after this comparison: most of its magnets, ordered alloys and semimetals, every crystal of over 24 atoms, and those with Pr, Nd or a noble gas. Eleven electron barriers with those metals, seven of them Cr's, were then 0.77 eV off, or 0.43 without Cr on BN, which was 2.2 eV too low. Three more were stopped unfinished.", "properties": {"electron barrier": {"bar": "missed, with an error in a change of substrate of 0.63 eV, against a bar of 0.40 and 1.31 for predicting no change", "least_change_taken_as_resolved": "0.65 eV"}, "hole barrier": {"bar": "missed, with an error in a change of substrate of 0.80 eV, against a bar of 0.40 and 1.71 for predicting no change", "least_change_taken_as_resolved": "0.8 eV"}}, "failed": {"a barrier's change between two metals on one substrate": "an error of 0.44 eV, against a bar of 0.40 and 0.38 for predicting no change", "work of separation": "an error in a change of 1.04 J/m², against a bar of 0.45 and 0.54 for predicting no change"}}, "known_limit": "Against measurements of liquid metals on crystals with a gap, this method's works of separation did worse than predicting no change. They are those of ideal, clean faces, and can be many times the measured ones, above all on diamond, SiC and nitrides.", "warnings": ["Nothing tests how far the two crystals would react in time, or whether this interface could be grown. Other faces, endings or oxygen contents can give very different values."], "caution": "Some of these results are doubtful; see the notes after them.", "substrate": {"formula": "InN", "space_group": "P6_3mc", "lattice_lengths_A": [3.54, 3.54, 5.723], "face": "(10-10)", "cells_in_the_ending": 1, "outer_planes_before_relaxing": "InN, InN at 1.0 Å", "on_the_relaxed_bare_face": "each element's outermost atom lies at a depth of 0.0 Å for N and 0.3 Å for In", "hse06_gap_eV": 0.68, "r2scan_rvv10_gap_without_spin_orbit_coupling_eV": 0.04, "spin_orbit_coupling_included": true, "bare_ionisation_energy_eV": 5.89, "bare_electron_affinity_eV": 5.21}, "film": {"formula": "YGe3", "space_group": "Cmcm", "lattice_lengths_A": [3.998, 21.045, 3.886], "face": "(010)", "cells_in_the_ending": 1, "outer_planes_before_relaxing": "Ge₂, Y at 2.3 Å", "on_the_relaxed_bare_face": "each element's outermost atom lies at a depth of 0.0 Å for Ge and 2.8 Å for Y", "note": "The lattice lengths are the unstrained crystal's, and the bare levels the strained film's.", "bare_work_function_eV": 4.86}, "fit": "4 cells of YGe₃(010) on 3 of InN(10-10), with [101] along [0001], in 60.8 Å² and 160 atoms; the film is strained by +2.9% and −5.0% in the plane and +0.9% along its normal", "values": {"electron_barrier_eV": -0.68, "hole_barrier_eV": 1.37, "work_of_separation_J_per_m2": 2.16, "shortest_distance_across_A": 1.93, "interface_dipole_eV": 0.34}, "standard_errors": {"work_of_separation_J_per_m2": 0.08, "electron_barrier_eV": 0.69, "hole_barrier_eV": 0.69, "interface_dipole_eV": 1.16, "shortest_distance_across_A": 0.18}, "definitions": {"electron_barrier_eV": "The substrate's conduction edge less the Fermi level.", "hole_barrier_eV": "The Fermi level less the substrate's valence edge.", "work_of_separation_J_per_m2": "The energy to part the interface into two relaxed slabs, with the film still strained.", "shortest_distance_across_A": "The shortest distance between an atom of the substrate and one of the film.", "interface_dipole_eV": "How far joining raises the film's levels against the substrate's, from where a common vacuum level puts them.", "standard_errors": "Rough allowances for tied endings, a field in a slab, charge in r²SCAN's bands or a semimetal's gap on the k-mesh. They aren't statistical, and leave out the method's own error."}, "search": ["the learned potential PET-MAD, with D3's dispersion, relaxed 32 placings of 3 pairs of endings, and has a work of separation of 2.22 J/m² for this one", "InN ends, before relaxing and in one cell of its face, in InN, InN at 1.0 Å", "YGe₃ ends, before relaxing and in one cell of its face, in Ge₂, Y at 2.3 Å"], "other_endings": ["in the same DFT with YGe₃ ending in Y, Ge at 1.0 Å, Ge at 2.6 Å, which ranks 0.17 J/m² behind: electron barrier −0.79 eV, hole barrier 1.47 eV, dipole −1.55 eV and work of separation 2.31 J/m², with a bare work function of 2.87 eV for YGe₃ and Y–N nearest across (its joined cell's furthest atom, of N, moved 0.35 Å; less sure, for charge in r²SCAN's own bands, a negative barrier and a slab that may have changed form)", "in the same DFT with YGe₃ ending in Ge₂, Ge₂ at 2.5 Å, which ranks 0.80 J/m² behind: electron barrier −0.92 eV, hole barrier 1.60 eV, dipole +0.25 eV and work of separation 1.63 J/m², with a bare work function of 4.54 eV for YGe₃ and Ge–N nearest across (its joined cell's furthest atom, of Ge, moved 1.34 Å; less sure, for charge in r²SCAN's own bands, a negative barrier, a rearranged joined cell and a slab that may have changed form)", "another pair of endings ties with the first, in this ranking or in the potential's alone, so its values could have come first"], "bonding": "shortest distance across 1.93 Å (Ge–N, the film's atom first); contacts within 1.17 times their covalent radii and 0.7 Å of both atoms' shortest: Ge–N 4.9 per nm² at 1.93–1.94 Å, Ge–In 4.9 per nm² at 2.56–2.68 Å", "structure": {"cell_A": [[0.0, 5.723, 0.0], [-10.621, 0.0, 0.0], [0.0, 0.0, 57.6]], "symbols": "In N In N In N In N In N In N In N In N In N In N In N In N In N In N In N In N In N In N In N In N In N In N In N In N In N In N In N In N In N In N In N In N In N In N In N In N In N In N In N In N In N In N In N In N In N In N In N In N Ge Ge Y Ge Ge Y Ge Ge Ge Ge Y Ge Ge Y Ge Ge Ge Ge Y Ge Ge Y Ge Ge Ge Ge Y Ge Ge Y Ge Ge Ge Ge Y Ge Ge Y Ge Ge Ge Ge Y Ge Ge Y Ge Ge Ge Ge Y Ge Ge Y Ge Ge Ge Ge Y Ge Ge Y Ge Ge", "substrate_atoms": 96, "positions_from_the_learned_potential_A": [[-5.31, 5.55, 7.17], [-5.31, 3.54, 6.88], [-7.08, 2.88, 7.82], [-7.08, 0.72, 7.9], [-3.54, 5.71, 10.0], [-3.54, 3.56, 9.93], [-5.31, 2.89, 10.95], [-5.31, 0.71, 10.96], [-5.31, 0.01, 13.01], [-5.31, 3.57, 13.01], [-7.08, 2.87, 14.03], [-7.08, 0.7, 14.03], [-3.54, 0.01, 16.07], [-3.54, 3.57, 16.07], [-5.31, 2.87, 17.09], [-5.31, 0.7, 17.09], [-5.31, 0.01, 19.14], [-5.31, 3.57, 19.14], [-7.08, 2.87, 20.16], [-7.08, 0.7, 20.16], [-3.54, 0.01, 22.2], [-3.54, 3.57, 22.2], [-5.31, 2.87, 23.23], [-5.31, 0.7, 23.23], [-5.32, 0.02, 25.28], [-5.32, 3.57, 25.27], [-7.07, 2.86, 26.29], [-7.08, 0.69, 26.39], [-3.5, 5.71, 28.36], [-3.55, 3.56, 28.26], [-5.28, 2.89, 29.38], [-5.25, 0.67, 29.45], [-1.77, 5.55, 7.17], [-1.77, 3.54, 6.88], [-3.54, 2.88, 7.82], [-3.54, 0.72, 7.9], [-0.0, 5.71, 10.0], [-0.0, 3.56, 9.93], [-1.77, 2.89, 10.95], [-1.77, 0.71, 10.96], [-1.77, 0.01, 13.01], [-1.77, 3.57, 13.01], [-3.54, 2.87, 14.03], [-3.54, 0.7, 14.03], [-0.0, 0.01, 16.07], [-0.0, 3.57, 16.07], [-1.77, 2.87, 17.09], [-1.77, 0.7, 17.09], [-1.77, 0.01, 19.14], [-1.77, 3.57, 19.14], [-3.54, 2.87, 20.16], [-3.54, 0.7, 20.16], [-0.0, 0.01, 22.2], [-0.0, 3.57, 22.2], [-1.77, 2.87, 23.23], [-1.77, 0.7, 23.23], [-1.79, 0.01, 25.25], [-1.78, 3.57, 25.26], [-3.55, 2.87, 26.24], [-3.54, 0.7, 26.33], [-0.04, 0.01, 28.26], [-10.62, 3.58, 28.22], [-1.76, 2.94, 29.27], [-1.74, 0.74, 29.45], [-8.85, 5.55, 7.17], [-8.85, 3.54, 6.88], [-0.0, 2.88, 7.82], [-0.0, 0.72, 7.9], [-7.08, 5.71, 10.0], [-7.08, 3.56, 9.93], [-8.85, 2.89, 10.95], [-8.85, 0.71, 10.96], [-8.85, 0.01, 13.01], [-8.85, 3.57, 13.01], [-10.62, 2.87, 14.03], [-10.62, 0.7, 14.03], [-7.08, 0.01, 16.07], [-7.08, 3.57, 16.07], [-8.85, 2.87, 17.09], [-8.85, 0.7, 17.09], [-8.85, 0.01, 19.14], [-8.85, 3.57, 19.14], [-10.62, 2.87, 20.16], [-10.62, 0.7, 20.16], [-7.08, 0.01, 22.2], [-7.08, 3.57, 22.2], [-8.85, 2.87, 23.23], [-8.85, 0.7, 23.23], [-8.83, 0.01, 25.26], [-8.82, 3.57, 25.27], [-10.62, 2.87, 26.21], [-0.01, 0.71, 26.26], [-7.1, 5.71, 28.44], [-7.06, 3.54, 28.36], [-8.88, 2.92, 29.33], [-8.95, 0.71, 29.4], [-4.43, 3.48, 50.72], [-7.08, 3.82, 50.7], [-5.63, 5.09, 48.25], [-5.63, 2.23, 47.25], [-6.97, 3.66, 45.69], [-4.31, 3.66, 44.66], [-5.74, 2.37, 42.4], [-5.74, 4.94, 42.37], [-5.74, 2.08, 39.95], [-5.74, 5.24, 39.92], [-6.96, 3.66, 37.66], [-4.31, 3.66, 36.63], [-5.61, 5.11, 35.07], [-2.98, 5.12, 33.93], [-4.35, 3.54, 31.82], [-6.97, 3.59, 31.96], [-9.74, 3.48, 50.72], [-1.77, 3.82, 50.7], [-0.32, 5.09, 48.25], [-0.32, 2.23, 47.25], [-1.66, 3.66, 45.69], [-9.62, 3.66, 44.66], [-0.43, 2.37, 42.4], [-0.43, 4.94, 42.37], [-0.43, 2.08, 39.95], [-0.43, 5.24, 39.92], [-1.65, 3.66, 37.66], [-9.62, 3.66, 36.63], [-0.36, 5.09, 35.04], [-8.29, 5.03, 34.2], [-9.54, 3.72, 31.78], [-1.68, 3.68, 31.76], [-7.09, 0.62, 50.72], [-9.74, 0.96, 50.7], [-8.28, 2.22, 48.25], [-8.28, 5.09, 47.25], [-9.62, 0.8, 45.69], [-6.97, 0.8, 44.66], [-8.4, 5.24, 42.4], [-8.39, 2.07, 42.37], [-8.4, 4.94, 39.95], [-8.4, 2.38, 39.92], [-9.62, 0.8, 37.66], [-6.97, 0.8, 36.63], [-8.32, 2.2, 35.07], [-5.61, 2.26, 34.23], [-7.28, 1.15, 32.2], [-9.45, 0.4, 31.23], [-1.78, 0.62, 50.72], [-4.43, 0.96, 50.7], [-2.97, 2.22, 48.25], [-2.97, 5.09, 47.25], [-4.31, 0.8, 45.69], [-1.66, 0.8, 44.66], [-3.08, 5.24, 42.4], [-3.08, 2.07, 42.37], [-3.09, 4.94, 39.95], [-3.09, 2.38, 39.92], [-4.31, 0.8, 37.66], [-1.66, 0.8, 36.63], [-2.93, 2.24, 35.05], [-0.33, 2.22, 33.92], [-1.43, 0.53, 31.34], [-5.19, 0.21, 31.3]], "relaxed_positions_A": [[-5.31, 5.55, 7.17], [-5.31, 3.54, 6.88], [-7.08, 2.88, 7.82], [-7.08, 0.72, 7.9], [-3.54, 5.71, 10.0], [-3.54, 3.56, 9.93], [-5.31, 2.89, 10.95], [-5.31, 0.71, 10.96], [-5.31, 0.01, 13.01], [-5.31, 3.57, 13.01], [-7.08, 2.87, 14.03], [-7.08, 0.7, 14.03], [-3.54, 0.01, 16.07], [-3.54, 3.57, 16.07], [-5.31, 2.87, 17.09], [-5.31, 0.7, 17.09], [-5.31, 0.01, 19.14], [-5.31, 3.57, 19.14], [-7.08, 2.87, 20.16], [-7.08, 0.7, 20.16], [-3.54, 0.01, 22.2], [-3.54, 3.57, 22.2], [-5.31, 2.87, 23.23], [-5.31, 0.7, 23.23], [-5.33, 0.01, 25.29], [-5.33, 3.57, 25.26], [-7.08, 2.87, 26.32], [-7.08, 0.69, 26.39], [-3.5, 5.72, 28.35], [-3.56, 3.57, 28.25], [-5.26, 2.89, 29.4], [-5.25, 0.67, 29.42], [-1.77, 5.55, 7.17], [-1.77, 3.54, 6.88], [-3.54, 2.88, 7.82], [-3.54, 0.72, 7.9], [-0.0, 5.71, 10.0], [-0.0, 3.56, 9.93], [-1.77, 2.89, 10.95], [-1.77, 0.71, 10.96], [-1.77, 0.01, 13.01], [-1.77, 3.57, 13.01], [-3.54, 2.87, 14.03], [-3.54, 0.7, 14.03], [0.0, 0.01, 16.07], [0.0, 3.57, 16.07], [-1.77, 2.87, 17.09], [-1.77, 0.7, 17.09], [-1.77, 0.01, 19.14], [-1.77, 3.57, 19.14], [-3.54, 2.87, 20.16], [-3.54, 0.7, 20.16], [0.0, 0.01, 22.2], [0.0, 3.57, 22.2], [-1.77, 2.87, 23.23], [-1.77, 0.7, 23.23], [-1.78, 0.01, 25.25], [-1.78, 3.57, 25.25], [-3.55, 2.87, 26.24], [-3.54, 0.7, 26.31], [-0.03, 0.02, 28.28], [-10.61, 3.59, 28.21], [-1.76, 2.95, 29.27], [-1.75, 0.76, 29.42], [-8.85, 5.55, 7.17], [-8.85, 3.54, 6.88], [0.0, 2.88, 7.82], [-0.0, 0.72, 7.9], [-7.08, 5.71, 10.0], [-7.08, 3.56, 9.93], [-8.85, 2.89, 10.95], [-8.85, 0.71, 10.96], [-8.85, 0.01, 13.01], [-8.85, 3.57, 13.01], [-10.62, 2.87, 14.03], [-10.62, 0.7, 14.03], [-7.08, 0.01, 16.07], [-7.08, 3.57, 16.07], [-8.85, 2.87, 17.09], [-8.85, 0.7, 17.09], [-8.85, 0.01, 19.14], [-8.85, 3.57, 19.14], [-10.62, 2.87, 20.16], [-10.62, 0.7, 20.16], [-7.08, 0.01, 22.2], [-7.08, 3.57, 22.2], [-8.85, 2.87, 23.23], [-8.85, 0.7, 23.23], [-8.83, 0.01, 25.28], [-8.82, 3.57, 25.26], [-10.61, 2.87, 26.21], [-0.01, 0.71, 26.25], [-7.1, 5.73, 28.46], [-7.06, 3.55, 28.37], [-8.89, 2.95, 29.36], [-8.95, 0.74, 29.4], [-4.45, 3.51, 50.78], [-7.1, 3.85, 50.76], [-5.64, 5.11, 48.31], [-5.64, 2.26, 47.31], [-6.98, 3.68, 45.75], [-4.33, 3.68, 44.72], [-5.76, 2.4, 42.46], [-5.75, 4.96, 42.43], [-5.76, 2.1, 40.01], [-5.76, 5.27, 39.98], [-6.98, 3.68, 37.72], [-4.33, 3.68, 36.69], [-5.6, 5.15, 35.14], [-3.0, 5.16, 33.89], [-4.35, 3.46, 31.86], [-6.95, 3.6, 32.12], [-9.76, 3.51, 50.78], [-1.79, 3.85, 50.76], [-0.33, 5.11, 48.31], [-0.33, 2.26, 47.31], [-1.67, 3.68, 45.75], [-9.64, 3.68, 44.72], [-0.44, 2.4, 42.46], [-0.44, 4.96, 42.43], [-0.45, 2.1, 40.01], [-0.45, 5.27, 39.98], [-1.67, 3.68, 37.72], [-9.64, 3.68, 36.69], [-0.38, 5.13, 35.1], [-8.31, 5.06, 34.23], [-9.51, 3.74, 31.79], [-1.66, 3.7, 31.72], [-7.1, 0.65, 50.78], [-9.76, 0.99, 50.76], [-8.3, 2.25, 48.31], [-8.3, 5.12, 47.31], [-9.64, 0.82, 45.75], [-6.98, 0.82, 44.72], [-8.41, 5.26, 42.46], [-8.41, 2.1, 42.43], [-8.42, 4.96, 40.01], [-8.41, 2.41, 39.98], [-9.64, 0.82, 37.72], [-6.98, 0.82, 36.69], [-8.35, 2.22, 35.14], [-5.62, 2.28, 34.29], [-7.22, 1.1, 32.21], [-9.46, 0.44, 31.25], [-1.79, 0.65, 50.78], [-4.44, 0.99, 50.76], [-2.99, 2.25, 48.31], [-2.99, 5.12, 47.31], [-4.33, 0.82, 45.75], [-1.67, 0.82, 44.72], [-3.1, 5.26, 42.46], [-3.1, 2.1, 42.43], [-3.1, 4.96, 40.01], [-3.1, 2.41, 39.98], [-4.32, 0.82, 37.72], [-1.67, 0.82, 36.69], [-2.93, 2.29, 35.12], [-0.35, 2.27, 33.89], [-1.46, 0.5, 31.32], [-5.12, 0.22, 31.29]], "largest_force_eV_per_A": 0.034}, "notes_on_the_results": {"warnings": ["r²SCAN all but closes InN's gap, so its edges are less sure.", "The Fermi level has reached r²SCAN's own conduction band, whose carriers hold it back, so the barriers are less sure. The edges are read just behind the relaxed atoms.", "A negative barrier's size isn't reliable, since the edges were corrected after the charge had settled, and the k-mesh misses the band's extremum. It means that there is little or no barrier, and that the other is about the gap.", "Alone, the slab of YGe₃ has rearranged, moving an atom of Ge by 1.4 Å. Its bare levels are that slab's, and the work is measured against it.", "In the joined cell, through much of the slab of YGe₃, some distances between neighbours have changed by about 0.3 Å beyond any strain, so it may no longer have the structure that is named."]}, "run_times": ["structure search with the learned potential PET-MAD and D3 (160 atoms): 277 s on 16 vCPUs (AMD EPYC).", "r²SCAN+rVV10 potentials and edges of a bulk crystal in our DFT code (4 atoms): 4 s on 16 vCPUs (AMD EPYC).", "HSE06 band edges of a bulk crystal in our DFT code (4 atoms): 6 s on 16 vCPUs (AMD EPYC).", "r²SCAN+rVV10 relaxation of a slab in our DFT code, 4 runs (64 to 160 atoms): 89 to 735 s each on 16 vCPUs (AMD EPYC, Intel Xeon).", "r²SCAN+rVV10 single point of a slab in our DFT code, 2 runs (160 atoms): 447 to 489 s each on 60 vCPUs (Intel Xeon).", "r²SCAN+rVV10 single point of a slab in our DFT code, 2 runs (64 to 96 atoms): 116 to 234 s each on 16 vCPUs (Intel Xeon).", "r²SCAN+rVV10 relaxation of a slab in our DFT code, 4 runs (64 to 160 atoms): 635 to 6,341 s each on 16 vCPUs (Intel Xeon).", "r²SCAN+rVV10 single point of a slab in our DFT code, 2 runs (64 atoms): 462 to 648 s each on 16 vCPUs (Intel Xeon).", "r²SCAN+rVV10 single point of a slab in our DFT code (160 atoms): 1,576 s on 60 vCPUs (Intel Xeon)."]}